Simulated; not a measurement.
{"material": "I4₁md NbAs(001) on Fd-3m MgAl₂O₄(100)", "family": "metals on semiconductors and insulators", "design": {"substrate": "MgAl2O4", "film": "NbAs", "fit": 1}, "method": "One abrupt interface between two stoichiometric slabs in vacuum, at 0 K, with the film strained to the substrate. Indices are on the axes of each space group's standard setting. Each crystal was relaxed beforehand in r²SCAN+rVV10 in VASP. The learned potential PET-MAD ranked its faces and endings, and with D3 chose the arrangement, and but for magnetic metals and some other magnets set the film's thinning and inner displacements and each slab's far face, which DFT holds as they are. r²SCAN+rVV10 in our DFT code (PAW, 480 eV, dipole correction) relaxed up to 6 Å on each side of the interface, and the same atoms of each slab alone, for up to three pairs of endings. The values are those of the pair with the highest work of separation less the cost of its two cuts, which is the potential's. That pair's bare substrate is then looked up in a table, made once beforehand, of the slabs that this library's calculations relaxed for the same cut of that face. The lowest in the same cell and on the same k-mesh is taken, unless one on another mesh, or in a smaller cell that tiles this one, is clearly lower. Any with more paired anions is passed over. The table's slab is run as it stands, in this cell and on this k-mesh, and here it's 0.78 J/m² lower than the search's own. So the work of separation, the substrate's bare levels and the dipole are that slab's. The bare film is the search's own, and may not be its lowest. The field that carries the joined cell's band edges to the interface is still fitted with the search's own slab. Band edges are those of the unstrained bulk crystals in HSE06, plus any spin–orbit shift, lined up by the atoms' potentials in each slab's middle, and followed to the interface along any field there.", "check_against_measurements": {"summary": "The barriers were compared with published measurements on 249 pairs, whatever face was measured and with a pair's two barriers related by its measured gap, and were 0.45 eV off for electrons and 0.53 for holes (root mean square), with the largest misses on wide gaps. Their differences between two substrates under one metal beat predicting none, though for electrons only narrowly without the gaps of over 5 eV, but those between two metals on one substrate didn't: they were 0.44 eV off against 0.38, though 70% of those measured at 0.2 eV or more had the right sign. The works were compared with those of 62 pairs, mostly from liquid drops on ceramics or glass and then raised by 28% (the median by which the solid metals' calculated surface energies exceed their liquids' measured surface tensions), and were 0.76 J/m² too high on average, most of all on nitrides, SiC and diamond, and their differences were worse than predicting none (1.04 against 0.54 J/m²). The dipole is unchecked. Where two metals' barriers were calculated to differ by 0.65 eV or more, the measured difference was typically a third of that, so a ranking of metals is the calculation's, and may not hold in real contacts. The 25 electron barriers that were calculated at 0.6 eV or less, with 1.5 eV or more for holes, were 0.5 eV too low on average. About a fifth of the library was added after this comparison: most of its magnets, ordered alloys and semimetals, every crystal of over 24 atoms, and those with Pr, Nd or a noble gas. Eleven electron barriers with those metals, seven of them Cr's, were then 0.77 eV off, or 0.43 without Cr on BN, which was 2.2 eV too low. Three more were stopped unfinished.", "properties": {"electron barrier": {"bar": "missed, with an error in a change of substrate of 0.63 eV, against a bar of 0.40 and 1.31 for predicting no change", "least_change_taken_as_resolved": "0.65 eV"}, "hole barrier": {"bar": "missed, with an error in a change of substrate of 0.80 eV, against a bar of 0.40 and 1.71 for predicting no change", "least_change_taken_as_resolved": "0.8 eV"}}, "failed": {"a barrier's change between two metals on one substrate": "an error of 0.44 eV, against a bar of 0.40 and 0.38 for predicting no change", "work of separation": "an error in a change of 1.04 J/m², against a bar of 0.45 and 0.54 for predicting no change"}}, "known_limit": "Against measurements of liquid metals on crystals with a gap, this method's works of separation did worse than predicting no change. They are those of ideal, clean faces, and can be many times the measured ones, above all on diamond, SiC and nitrides. Our DFT code often warns that a k-mesh, which is shifted off Γ, lacks the crystal's symmetry. For 107 bulk crystals with that warning, the HSE06 gaps were within 0.1 eV of VASP's. Its effect on the slabs is untested.", "warnings": ["Nothing tests how far the two crystals would react in time, or whether this interface could be grown. Other faces, endings or oxygen contents can give very different values."], "caution": "Some of these results are doubtful; see the notes after them.", "substrate": {"formula": "MgAl2O4", "space_group": "Fd-3m", "lattice_lengths_A": [8.062, 8.062, 8.062], "face": "(100)", "cells_in_the_ending": 1, "outer_planes_before_relaxing": "AlO₂, Mg at 1.1 Å, Al₂O₄ at 2.1 Å (the cut goes through a plane of Al₂O₄, and leaves it partly filled, with AlO₂)", "on_the_relaxed_bare_face": "each element's outermost atom lies at a depth of 0.0 Å for O, 1.0 Å for Al and 1.2 Å for Mg", "hse06_gap_eV": 7.27, "r2scan_rvv10_gap_without_spin_orbit_coupling_eV": 6.22, "spin_orbit_coupling_included": false, "bare_ionisation_energy_eV": 8.99, "bare_electron_affinity_eV": 1.72}, "film": {"formula": "NbAs", "space_group": "I4_1md", "lattice_lengths_A": [3.454, 3.454, 11.718], "face": "(001)", "cells_in_the_ending": 1, "outer_planes_before_relaxing": "Nb, As at 1.0 Å, Nb at 2.9 Å", "on_the_relaxed_bare_face": null, "note": "The lattice lengths are the unstrained crystal's, and the bare levels the strained film's.", "bare_work_function_eV": null}, "fit": "5 cells of NbAs(001) on 2 of MgAl₂O₄(100), with [2-10] along [001], in 65.0 Å² and 166 atoms; the film is strained by +4.4% and +4.4% in the plane and −3.4% along its normal", "values": {"electron_barrier_eV": null, "hole_barrier_eV": null, "work_of_separation_J_per_m2": null, "shortest_distance_across_A": null, "interface_dipole_eV": null}, "standard_errors": {}, "definitions": {"electron_barrier_eV": "The substrate's conduction edge less the Fermi level.", "hole_barrier_eV": "The Fermi level less the substrate's valence edge.", "work_of_separation_J_per_m2": "The energy to part the interface into two relaxed slabs, with the film still strained.", "shortest_distance_across_A": "The shortest distance between an atom of the substrate and one of the film.", "interface_dipole_eV": "How far joining raises the film's levels against the substrate's, from where a common vacuum level puts them."}, "search": ["MgAl₂O₄ ends, before relaxing and in one cell of its face, in AlO₂, Mg at 1.1 Å, Al₂O₄ at 2.1 Å (the cut goes through a plane of Al₂O₄, and leaves it partly filled, with AlO₂)", "NbAs ends, before relaxing and in one cell of its face, in Nb, As at 1.0 Å, Nb at 2.9 Å"], "other_endings": [], "bonding": null, "structure": {"cell_A": [[5.7, 5.7, 0.0], [-5.7, 5.7, 0.0], [0.0, 0.0, 43.2]], "symbols": "O Al O Mg O O Al Al O O Mg O O Al Al O O Mg O O Al Al O O Mg O O Al Al O O Mg O O Al Al O O Mg O O Al Al O O Mg O O Al Al O O Mg O O Al Al O O Mg O Al O O Al O Mg O O Al Al O O Mg O O Al Al O O Mg O O Al Al O O Mg O O Al Al O O Mg O O Al Al O O Mg O O Al Al O O Mg O O Al Al O O Mg O O Al Al O O Mg O Al O As Nb As Nb As Nb As Nb As Nb As Nb As Nb As Nb As Nb As Nb As Nb As Nb As Nb As Nb As Nb As Nb As Nb As Nb As Nb As Nb", "substrate_atoms": 126, "positions_from_the_learned_potential_A": [[1.28, 3.2, 6.73], [-0.04, 3.94, 7.36], [4.09, 4.57, 7.28], [2.75, 3.1, 7.9], [-0.09, 1.12, 8.97], [0.09, 4.37, 9.1], [-1.52, 5.61, 9.01], [-4.35, 5.75, 9.34], [2.71, 4.44, 9.35], [-2.92, 6.97, 9.08], [0.01, 2.7, 10.14], [-4.14, 5.78, 11.14], [-1.61, 5.71, 11.02], [-2.83, 7.15, 11.16], [2.83, 4.28, 11.19], [-1.58, 8.55, 11.27], [1.57, 2.84, 11.29], [-0.06, 5.7, 12.19], [2.85, 4.12, 13.08], [-2.85, 7.28, 13.08], [1.43, 2.85, 13.19], [-1.43, 8.55, 13.19], [0.0, 1.58, 13.3], [-0.0, 9.82, 13.3], [-2.85, 5.7, 14.19], [-1.27, 8.55, 15.09], [1.27, 2.85, 15.09], [-0.0, 4.28, 15.2], [0.0, 1.43, 15.2], [-4.43, 5.7, 15.31], [-1.27, 5.7, 15.31], [-2.85, 8.55, 16.21], [-0.0, 6.97, 17.11], [-0.0, 10.13, 17.11], [-1.43, 5.7, 17.22], [-4.28, 5.7, 17.22], [2.85, 4.43, 17.33], [-2.85, 6.97, 17.33], [-0.0, 8.55, 18.23], [-4.12, 5.7, 19.12], [-1.58, 5.7, 19.12], [-2.85, 7.13, 19.23], [2.85, 4.28, 19.23], [-1.58, 8.55, 19.34], [1.58, 2.85, 19.34], [-0.0, 0.02, 20.19], [2.85, 4.12, 21.16], [-2.85, 7.29, 21.16], [1.44, 2.86, 21.27], [-1.44, 8.55, 21.22], [0.04, 1.56, 21.34], [0.01, 4.08, 21.4], [-2.83, 5.71, 22.3], [-1.24, 8.59, 23.23], [1.26, 2.79, 23.26], [-0.11, 4.28, 23.36], [0.02, 1.38, 23.18], [-4.39, 5.62, 23.58], [-1.17, 5.75, 23.2], [2.86, 2.98, 24.47], [-0.02, 4.42, 25.21], [-3.75, 5.55, 25.34], [-2.63, 6.97, 25.38], [1.28, 8.9, 6.73], [-0.04, 9.64, 7.36], [-1.61, 4.57, 7.28], [-2.95, 3.1, 7.9], [-0.09, 6.82, 8.97], [0.09, 10.07, 9.1], [4.18, 5.61, 9.01], [1.35, 5.75, 9.34], [-2.99, 4.44, 9.35], [2.79, 6.97, 9.08], [0.01, 8.4, 10.14], [1.56, 5.78, 11.14], [4.09, 5.71, 11.02], [2.87, 7.15, 11.16], [-2.87, 4.28, 11.19], [-1.58, 2.85, 11.27], [1.57, 8.54, 11.29], [5.64, 5.7, 12.19], [-2.85, 4.12, 13.08], [2.85, 7.28, 13.08], [1.43, 8.55, 13.19], [-1.43, 2.85, 13.19], [0.0, 7.28, 13.3], [-0.0, 4.12, 13.3], [2.85, 5.7, 14.19], [-1.27, 2.85, 15.09], [1.27, 8.55, 15.09], [-0.0, 9.98, 15.2], [-0.0, 7.13, 15.2], [1.27, 5.7, 15.31], [4.43, 5.7, 15.31], [2.85, 8.55, 16.21], [-0.0, 1.27, 17.11], [-0.0, 4.43, 17.11], [4.28, 5.7, 17.22], [1.43, 5.7, 17.22], [-2.85, 4.43, 17.33], [2.85, 6.97, 17.33], [-0.0, 2.85, 18.23], [1.58, 5.7, 19.12], [4.12, 5.7, 19.12], [2.85, 7.13, 19.23], [-2.85, 4.28, 19.23], [-1.58, 2.85, 19.34], [1.58, 8.55, 19.34], [-0.01, 5.66, 20.25], [-2.85, 4.13, 21.15], [2.86, 7.27, 21.16], [1.44, 8.56, 21.2], [-1.42, 2.85, 21.25], [0.0, 7.31, 21.28], [-0.01, 9.84, 21.29], [2.9, 5.68, 22.29], [-1.28, 2.75, 23.2], [1.24, 8.58, 23.08], [-0.01, 10.0, 23.12], [-0.01, 7.11, 23.11], [1.3, 5.74, 23.43], [4.55, 5.7, 23.33], [2.78, 8.29, 24.25], [-2.77, 4.01, 25.53], [1.39, 5.57, 25.3], [1.47, 7.37, 25.42], [-1.44, 5.64, 36.47], [-0.3, 7.92, 35.59], [-2.01, 7.35, 33.63], [0.27, 6.21, 32.71], [-0.3, 7.92, 30.81], [-1.4, 5.65, 29.92], [-3.16, 5.13, 28.14], [-1.05, 4.07, 26.98], [0.84, 10.2, 36.47], [-3.72, 6.78, 35.59], [0.27, 0.51, 33.63], [-3.15, 5.07, 32.71], [-3.74, 6.78, 30.81], [0.82, 10.18, 29.93], [-0.74, 9.39, 27.89], [1.54, 8.62, 27.06], [-0.3, 2.22, 36.47], [0.84, 4.5, 35.59], [-0.87, 3.93, 33.63], [1.41, 2.79, 32.71], [0.86, 4.5, 30.79], [-0.31, 2.26, 29.89], [3.73, 7.47, 27.89], [0.18, 0.34, 27.41], [1.98, 6.78, 36.47], [-2.58, 3.36, 35.59], [1.41, 8.49, 33.63], [3.69, 7.35, 32.71], [-2.57, 3.36, 30.81], [1.98, 6.82, 29.85], [0.28, 6.17, 27.94], [2.82, 5.04, 27.5], [3.12, 3.36, 36.47], [4.26, 5.64, 35.59], [2.55, 5.07, 33.63], [-0.87, 9.63, 32.71], [4.23, 5.64, 30.77], [3.11, 3.31, 29.87], [1.32, 2.8, 27.86], [-2.06, 7.27, 27.27]], "relaxed_positions_A": [[1.28, 3.2, 6.73], [-0.04, 3.94, 7.36], [4.09, 4.57, 7.28], [2.75, 3.1, 7.9], [-0.09, 1.12, 8.97], [0.09, 4.37, 9.1], [-1.52, 5.61, 9.01], [-4.35, 5.75, 9.34], [2.71, 4.44, 9.35], [-2.92, 6.97, 9.08], [0.01, 2.7, 10.14], [-4.14, 5.78, 11.14], [-1.61, 5.71, 11.02], [-2.83, 7.15, 11.16], [2.83, 4.28, 11.19], [-1.58, 8.55, 11.27], [1.57, 2.84, 11.29], [-0.06, 5.7, 12.19], [2.85, 4.12, 13.08], [-2.85, 7.28, 13.08], [1.43, 2.85, 13.19], [-1.43, 8.55, 13.19], [0.0, 1.58, 13.3], [0.0, 9.82, 13.3], [-2.85, 5.7, 14.19], [-1.27, 8.55, 15.09], [1.27, 2.85, 15.09], [0.0, 4.28, 15.2], [0.0, 1.43, 15.2], [-4.43, 5.7, 15.31], [-1.27, 5.7, 15.31], [-2.85, 8.55, 16.21], [0.0, 6.97, 17.11], [0.0, 10.13, 17.11], [-1.43, 5.7, 17.22], [-4.28, 5.7, 17.22], [2.85, 4.43, 17.33], [-2.85, 6.97, 17.33], [0.0, 8.55, 18.23], [-4.12, 5.7, 19.12], [-1.58, 5.7, 19.12], [-2.85, 7.13, 19.23], [2.85, 4.28, 19.23], [-1.58, 8.55, 19.34], [1.58, 2.85, 19.34], [-0.0, 0.02, 20.21], [2.85, 4.12, 21.16], [-2.85, 7.28, 21.16], [1.44, 2.86, 21.29], [-1.44, 8.55, 21.24], [0.04, 1.57, 21.36], [0.01, 4.07, 21.4], [-2.82, 5.71, 22.31], [-1.25, 8.59, 23.23], [1.26, 2.8, 23.26], [-0.11, 4.27, 23.36], [0.01, 1.38, 23.21], [-4.39, 5.63, 23.54], [-1.16, 5.75, 23.2], [2.85, 2.98, 24.52], [-0.06, 4.4, 25.21], [-3.76, 5.55, 25.33], [-2.59, 6.93, 25.37], [1.28, 8.9, 6.73], [-0.04, 9.64, 7.36], [-1.61, 4.57, 7.28], [-2.95, 3.1, 7.9], [-0.09, 6.82, 8.97], [0.09, 10.07, 9.1], [4.18, 5.61, 9.01], [1.35, 5.75, 9.34], [-2.99, 4.44, 9.35], [2.79, 6.97, 9.08], [0.01, 8.4, 10.14], [1.56, 5.78, 11.14], [4.09, 5.71, 11.02], [2.87, 7.15, 11.16], [-2.87, 4.28, 11.19], [-1.58, 2.85, 11.27], [1.57, 8.54, 11.29], [5.64, 5.7, 12.19], [-2.85, 4.12, 13.08], [2.85, 7.28, 13.08], [1.43, 8.55, 13.19], [-1.43, 2.85, 13.19], [0.0, 7.28, 13.3], [0.0, 4.12, 13.3], [2.85, 5.7, 14.19], [-1.27, 2.85, 15.09], [1.27, 8.55, 15.09], [0.0, 9.98, 15.2], [0.0, 7.13, 15.2], [1.27, 5.7, 15.31], [4.43, 5.7, 15.31], [2.85, 8.55, 16.21], [0.0, 1.27, 17.11], [0.0, 4.43, 17.11], [4.28, 5.7, 17.22], [1.43, 5.7, 17.22], [-2.85, 4.43, 17.33], [2.85, 6.97, 17.33], [0.0, 2.85, 18.23], [1.58, 5.7, 19.12], [4.12, 5.7, 19.12], [2.85, 7.13, 19.23], [-2.85, 4.28, 19.23], [-1.58, 2.85, 19.34], [1.58, 8.55, 19.34], [-0.01, 5.66, 20.27], [-2.84, 4.13, 21.14], [2.86, 7.26, 21.15], [1.44, 8.56, 21.21], [-1.43, 2.84, 21.26], [0.01, 7.32, 21.29], [-0.01, 9.84, 21.3], [2.9, 5.68, 22.31], [-1.3, 2.76, 23.2], [1.25, 8.59, 23.08], [-0.01, 10.01, 23.14], [-0.01, 7.11, 23.15], [1.3, 5.72, 23.45], [4.55, 5.7, 23.33], [2.75, 8.26, 24.28], [-2.82, 3.99, 25.56], [1.33, 5.58, 25.33], [1.29, 7.4, 25.39], [-1.46, 5.58, 36.57], [-0.32, 7.86, 35.68], [-2.03, 7.3, 33.73], [0.25, 6.16, 32.81], [-0.31, 7.86, 30.9], [-1.43, 5.61, 30.01], [-3.18, 5.09, 28.18], [-1.09, 4.03, 26.95], [0.82, 10.14, 36.57], [-3.74, 6.72, 35.68], [0.25, 0.46, 33.73], [-3.17, 5.02, 32.81], [-3.76, 6.73, 30.91], [0.82, 10.14, 30.04], [-0.78, 9.4, 28.05], [1.47, 8.6, 27.06], [-0.32, 2.16, 36.57], [0.82, 4.44, 35.68], [-0.89, 3.88, 33.73], [1.39, 2.74, 32.81], [0.84, 4.45, 30.88], [-0.34, 2.19, 29.96], [3.72, 7.4, 27.92], [0.19, 0.25, 27.38], [1.96, 6.72, 36.57], [-2.6, 3.3, 35.68], [1.39, 8.44, 33.73], [3.67, 7.3, 32.81], [-2.59, 3.3, 30.88], [1.96, 6.74, 29.92], [0.25, 6.1, 27.99], [2.75, 4.95, 27.52], [3.1, 3.3, 36.57], [4.24, 5.58, 35.68], [2.53, 5.02, 33.73], [-0.89, 9.58, 32.81], [4.22, 5.59, 30.86], [3.09, 3.26, 29.98], [1.33, 2.71, 27.96], [-2.06, 7.25, 27.24]], "largest_force_eV_per_A": 0.075}, "notes_on_the_results": {"warnings": ["MgAl₂O₄'s bare levels, and so the dipole, are those of its partly filled plane, and may be far from a real surface's. So may the line-up, where the crystals hardly bond.", "The joined cell has rearranged, moving an atom of O in MgAl₂O₄ by 2.9 Å, and another search could end elsewhere.", "Alone, the slab of MgAl₂O₄ has rearranged, moving an atom of O by 2.8 Å. Its bare levels are that slab's, and the work is measured against it.", "The method joins the film to the table's slab again only where under 0.5 J/m² of work is left, so this joined cell is the search's own, and may not be the lowest. A lower one would have a higher work, and could have another line-up and dipole.", "The comparison with measurements had each search's own bare slabs and joined cell, so it doesn't test a work that is found this way."], "why_null": "Values of on_the_relaxed_bare_face, bare_work_function_eV, electron_barrier_eV, hole_barrier_eV, work_of_separation_J_per_m2, shortest_distance_across_A, interface_dipole_eV and bonding that aren't known to be sound are left out."}, "run_times": ["structure search with the learned potential PET-MAD and D3 (166 atoms): 382 s on 16 vCPUs (Intel Xeon).", "r²SCAN+rVV10 potentials and edges of a bulk crystal in our DFT code (14 atoms): 4 s on 16 vCPUs (AMD EPYC).", "HSE06 band edges of a bulk crystal in our DFT code (14 atoms): 11 s on 16 vCPUs (Intel Xeon).", "r²SCAN+rVV10 relaxation of a slab in our DFT code, 3 runs (40 to 166 atoms): 25 to 336 s each on 16 vCPUs (AMD EPYC, Intel Xeon).", "r²SCAN+rVV10 single point of a slab in our DFT code, 3 runs (40 to 166 atoms): 15 to 521 s each on 16 vCPUs (AMD EPYC).", "r²SCAN+rVV10 single point of the table's slab in our DFT code (126 atoms): 104 s on 16 vCPUs (Intel Xeon).", "HSE06 band edges of MgAl₂O₄, at listed points and over the zone, in our DFT code (14 atoms): 17 s on 16 vCPUs (AMD EPYC)."]}